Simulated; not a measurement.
{"series": "Pairs of Sc on a site of Si with a defect on a site of Si in 4H-SiC, at the charge 0", "what_changes": "the partner", "about": "These values are gathered from the members' own records, and the series may have further members that aren't given here. A pair of members is compared in the methods that have both. The methods disagree on it if two put it in opposite orders, each by more than any stated margin, and it's otherwise too close to tell if one is within that margin. Signs are counted likewise. A percentage is null where the mean size is within the margin. Agreement between methods doesn't show that they're right.", "quantities": [{"quantity": "the relaxation volume, in Å³", "methods_and_checks": ["Plane-wave PAW DFT, from supercells' stresses, with each method on its own lattice. Against measurements, and as a share of their mean size, HSE06 missed the volumes of 12 dopants in Si, Ge, GaAs and diamond by 20% on average, the pressure shifts of 16 levels in Si, Ge, GaAs and InP by 19%, and the traceless dipoles of 6 defects in Si and diamond by 26%, with every clear sign right. Most of those levels' shifts are largely the band's own. No other host was checked, and so no oxide or nitride."], "members": [{"member": "Al on a site of Si", "HSE06": 12.3, "DD-r²SCAN": 12.3, "r²SCAN": 12.6}, {"member": "As on a site of Si", "HSE06": 11.6, "DD-r²SCAN": 11.6, "r²SCAN": 11.7}, {"member": "B on a site of Si", "HSE06": -0.4, "DD-r²SCAN": -0.1, "r²SCAN": 0.0}, {"member": "Be on a site of Si", "HSE06": 6.8, "DD-r²SCAN": 7.0, "r²SCAN": 6.8, "HSEsol": 6.2}, {"member": "C on a site of Si", "HSE06": 4.3, "DD-r²SCAN": 4.4, "r²SCAN": 4.3}, {"member": "Ga on a site of Si", "HSE06": 13.0, "DD-r²SCAN": 12.9, "HSEsol": 12.4}, {"member": "Mg on a site of Si", "HSE06": 16.9, "DD-r²SCAN": 16.9, "r²SCAN": 16.7}, {"member": "P on a site of Si", "HSE06": 6.9, "DD-r²SCAN": 7.0, "r²SCAN": 7.0}, {"member": "vanadium on a site of Si", "HSE06": 11.3, "DD-r²SCAN": 11.5, "r²SCAN": 11.5, "HSEsol": 10.8}], "agreement": {"margin": 0.7, "all methods": {"on_each_member's_sign": {"agree": 8, "disagree": 0, "too_close_to_tell": 1}, "on_each_pair's_order": {"agree": 32, "disagree": 0, "too_close_to_tell": 4}}, "DD-r²SCAN against HSE06": {"on_each_member's_sign": {"agree": 8, "disagree": 0, "too_close_to_tell": 1}, "on_each_pair's_order": {"agree": 32, "disagree": 0, "too_close_to_tell": 4}, "mean_difference": 0.0889, "mean_absolute_difference_as_percent_of_the_mean_size": 1.2, "mean_absolute_difference_in_changes_between_members_as_percent_of_their_mean_size": 2.4}, "r²SCAN against HSE06": {"on_each_member's_sign": {"agree": 7, "disagree": 0, "too_close_to_tell": 1}, "on_each_pair's_order": {"agree": 25, "disagree": 0, "too_close_to_tell": 3}, "mean_difference": 0.112, "mean_absolute_difference_as_percent_of_the_mean_size": 1.8, "mean_absolute_difference_in_changes_between_members_as_percent_of_their_mean_size": 3.5}, "HSEsol against HSE06": {"on_each_member's_sign": {"agree": 3, "disagree": 0}, "on_each_pair's_order": {"agree": 3, "disagree": 0}, "mean_difference": -0.567, "mean_absolute_difference_as_percent_of_the_mean_size": 5.5, "mean_absolute_difference_in_changes_between_members_as_percent_of_their_mean_size": 1.6}}}]}